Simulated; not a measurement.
{"property": "cleavage", "host": "InGaZnO4", "host_structure": "cation-ordered R3m", "plane": "(0 0 0 1)", "series": ["The cleavage of cation-ordered R3m InGaZnO4", "The cleavage of cation-ordered R3m crystals on (0 0 0 1)"], "definition": "The work of separation is the energy to part the crystal at a cut, per unit area, and so is the sum of the two new faces' energies. The rigid one moves the two sides apart with no atom relaxed, and the traction is its slope with the opening. The cut is the one with the lowest relaxed work that was found in the plane's own cell, and the lowest work also counts any wider cell that was searched. Griffith's toughness is the stress intensity at which a sharp mode-I crack on this plane releases the lowest work, by anisotropic elasticity in plane strain. It is given as a range over the directions of the crack's front. It leaves out lattice trapping and plastic flow, so a ductile metal's real toughness is far higher. The z axis is the plane's normal, so a slab's upper face is (0 0 0 1).", "method": "r²SCAN in VASP 6.6.1 (a patched build), on 14 atoms that are 17.2 Å thick, in a cell of 3.31 × 3.31 Å at 60°, with about 12.5 Å of vacuum once they're apart. The learned potential PET-MAD ranked 11 cuts of the plane's own cell, and searched the lowest for other forms, in 190 relaxations from shakes and bursts of heat. It searched 1 doubled cell and the 2×2 one likewise, for reconstructions and stepped cuts, in 3608 more. r²SCAN then relaxed the starts that are listed, and every value and structure here is DFT's. No atom was added or removed, and a reconstruction of a longer period would be missed. Forms in which N or O pairs as in a molecule were left out, where there was any other. Proposed forms in which a layer peels off were left out, since in a metastable crystal they begin another phase. So were clean faces on which the search's heat or hard shakes had put an atom on another element's site, or sunk one metal below another, which takes diffusion. The slab's middle, with 4 of its atoms, was held as in the crystal. The rest was relaxed on 25 k-points, and the energy is on 48 k-points, with Gaussian smearing of 0.07 eV and, where its faces differ, a dipole correction. A relaxation had that only if the slab has a gap and its two vacuum levels differ by over 1 eV. The closed cell has the same points in the plane, and its cut was opened by lengthening its third vector. All values are from plane waves to 600 eV and the PAW datasets In_d_GW, Ga_h, Zn_GW and O_GW_new. Stresses were corrected for the basis's Pulay stress. Moments, parallel on each face, were tried on the atoms that lose bonds, in the rigid cut and in any low slab with a gap under 0.6 eV. A magnetic state is given if it's over 4 meV lower, so where moments are just setting in, a traction can be too high by a few per cent of the peak. PBEsol and r²SCAN+rVV10 repeated the key energies, and the traction at r²SCAN's peak, as single points on its structures, strained to their own lattices, but for r²SCAN+rVV10, which is on r²SCAN's. The other functionals had the starting moments of r²SCAN's magnetic states, and tried no others. Bader's charges are from critic2. Neighbours are listed out to 2.41 Å, or to 1.22 times the nearest one's distance if that is more, and gaps are those on the k-mesh. There is no spin–orbit coupling, zero-point motion or temperature.", "known_errors": "On the cases calculated so far, the main method missed its check against published measurements, most of them taken from abstracts or at second hand: Griffith's toughness was off by 31% (0.18 MPa√m) at the median of 37 measured planes of brittle crystals, and too low in 25, and the order was right in 92% of the pairs whose measurements differ by over 30%. The plane of lowest toughness was one that is seen to cleave most readily in 36 of 47 crystals. In a sample of planes, a finer k-mesh or a thicker slab moved the work by under 1%, but by 3% where a face reconstructs deeply. Single points in a second code, our DFT code, on the same structures gave most works within 2%, and all within about 4%. With dispersion a slab still attracts its images: twice the vacuum raised such functionals' works by up to 0.013 J/m², which is 3% of a layered crystal's. A harder search of the wider cells was then added wherever a wider form competes, except in metallic elements, but such a plane may have a still lower one. The traction is that of the cut of the lowest rigid work, and on the learned potential another cut's peak is over 10% lower in 4% of planes.", "doubts": ["Some of these results are doubtful; see the notes after them."], "rigid_work_of_separation_J_per_m2": {"r2SCAN": 4.36, "PBEsol": 3.88, "r2SCAN+rVV10": 4.75}, "relaxed_work_of_separation_J_per_m2": {"r2SCAN": 3.41, "PBEsol": 2.96, "r2SCAN+rVV10": 3.8, "HSE06": null}, "relaxed_work_of_separation_in_a_wider_cell_J_per_m2": {"r2SCAN": 2.95, "PBEsol": 2.71, "r2SCAN+rVV10": null, "HSE06": null}, "agreement_on_the_lowest_work": "The methods span 0.24 J/m², or 8% of their mean size.", "peak_traction_GPa": {"r2SCAN": 28.9, "PBEsol": 26.2, "r2SCAN+rVV10": 30.2}, "agreement_on_the_traction": "The methods span 4 GPa, or 14% of their mean size.", "opening_at_the_peak_r2SCAN_ang": 0.5, "Griffith_toughness_r2SCAN_MPa_sqrt_m": [0.77, 0.77], "stiffness_along_the_normal_r2SCAN_GPa": 272, "cut": {"bonds_broken_in_the_cell": "1 Ga–O of 1.97 Å", "outermost_atoms": "1 O on the upper face and 1 Ga + 1 O on the lower", "gap_between_its_atomic_planes_ang": 1.96, "bonds_broken_per_nm2": 10.5, "rigid_work_per_broken_bond_r2SCAN_eV": 2.59}, "perfect_crystal_r2SCAN": {"space_group": "R3m (160)", "conventional_cell_to_which_the_indices_refer": {"a_ang": 3.314, "c_ang": 25.79, "gamma": 120.0}, "gap_eV": 1.74, "atoms": [{"element": "O", "neighbours_ang": "3 Ga at 1.914", "bader_charge_e": -1.33}, {"element": "Ga", "neighbours_ang": "3 O at 1.914, 1 O at 1.955, 1 O at 1.973", "bader_charge_e": 1.95}, {"element": "O", "neighbours_ang": "1 Ga at 1.955, 3 In at 2.193", "bader_charge_e": -1.3}, {"element": "In", "neighbours_ang": "6 O at 2.190", "bader_charge_e": 1.95}, {"element": "O", "neighbours_ang": "1 Zn at 1.972, 3 In at 2.188", "bader_charge_e": -1.29}, {"element": "Zn", "neighbours_ang": "1 O at 1.972, 3 O at 1.995", "bader_charge_e": 1.3}]}, "rigid_opening_r2SCAN": {"columns": ["opening_ang", "energy_J_per_m2", "traction_GPa", "gap_eV", "largest_moment_muB"], "rows": ["0 | 0.0 | -0.09 | 1.74 | –", "0.15 | 0.155 | 18.4 | 1.36 | –", "0.3 | 0.497 | 26.2 | 0.93 | –", "0.45 | 0.911 | 28.5 | 0.49 | –", "0.5 | 1.056 | 28.9 | 0.34 | –", "0.6 | 1.342 | 28.2 | 0.11 | –", "0.8 | 1.865 | 24.9 | 0.0 | –", "1.05 | 2.433 | 20.4 | 0.0 | –", "1.4 | 3.014 | 13.0 | 0.0 | –", "1.9 | 3.468 | 6.07 | 0.0 | –", "2.6 | 3.774 | 3.44 | 0.0 | –", "3.6 | 3.987 | 1.36 | 0.0 | –", "apart | 4.363 | – | 0.0 | 0.33"]}, "starts_on_the_coarser_mesh_r2SCAN": [{"start": "the rigid cut", "work_J_per_m2": 3.42}, {"start": "the rigid cut", "cut": {"bonds_broken_in_the_cell": "1 Zn–O of 1.97 Å", "outermost_atoms": "1 O on the upper face and 1 Zn on the lower", "gap_between_its_atomic_planes_ang": 1.97}, "work_J_per_m2": 4.22}, {"start": "the rigid cut", "cut": {"bonds_broken_in_the_cell": "1 Ga–O of 1.96 Å", "outermost_atoms": "1 Ga + 1 O on the upper face and 1 O on the lower", "gap_between_its_atomic_planes_ang": 1.95}, "work_J_per_m2": 4.16}, {"start": "a trial of moments", "work_J_per_m2": 3.41, "ended": "as the one given"}, {"start": "a trial of moments", "cut": {"bonds_broken_in_the_cell": "1 Zn–O of 1.97 Å", "outermost_atoms": "1 O on the upper face and 1 Zn on the lower", "gap_between_its_atomic_planes_ang": 1.97}, "work_J_per_m2": 4.11}, {"start": "a trial of moments", "cut": {"bonds_broken_in_the_cell": "1 Ga–O of 1.96 Å", "outermost_atoms": "1 Ga + 1 O on the upper face and 1 O on the lower", "gap_between_its_atomic_planes_ang": 1.95}, "work_J_per_m2": 4.04}, {"start": "a shake of the best", "ended": "unconverged"}, {"start": "the potential's lowest", "cells": 4, "cut": "another, which is stepped", "work_J_per_m2": 2.95, "ended": "as the one given"}, {"start": "the potential's lowest", "cells": 4, "cut": "another, which is stepped", "work_J_per_m2": 3.26}, {"start": "the potential's lowest", "cells": 2, "ended": "unconverged"}, {"start": "a shake of the best", "cells": 4, "cut": "another, which is stepped", "work_J_per_m2": 2.95}], "relaxed_slab_r2SCAN": {"slab_gap_eV": 0.0, "work_function_eV": {"upper_face": 7.12, "lower_face": 3.15}, "moment_muB_per_cell": 0.33, "outermost_atoms_of_the_upper_face": [{"element": "O", "depth_ang": 0.0, "moved_outwards_ang": -0.22, "moved_sideways_ang": 0.0, "neighbours_ang": "3 Zn at 1.939", "bader_charge_e": -1.12, "moment_muB": 0.2}, {"element": "Zn", "depth_ang": 0.32, "moved_outwards_ang": 0.03, "moved_sideways_ang": 0.0, "neighbours_ang": "3 O at 1.939, 1 O at 2.045", "bader_charge_e": 1.35, "moment_muB": 0.05}, {"element": "O", "depth_ang": 2.36, "moved_outwards_ang": -0.04, "moved_sideways_ang": 0.0, "neighbours_ang": "1 Zn at 2.045, 3 In at 2.157", "bader_charge_e": -1.27, "moment_muB": 0.03}], "outermost_atoms_of_the_lower_face": [{"element": "O", "depth_ang": 0.0, "moved_outwards_ang": 0.39, "moved_sideways_ang": 0.0, "neighbours_ang": "3 Ga at 1.953", "bader_charge_e": -1.3, "moment_muB": 0.01}, {"element": "Ga", "depth_ang": 0.39, "moved_outwards_ang": 0.01, "moved_sideways_ang": 0.0, "neighbours_ang": "1 O at 1.894, 3 O at 1.953", "bader_charge_e": 1.74, "moment_muB": 0.01}, {"element": "O", "depth_ang": 2.29, "moved_outwards_ang": 0.07, "moved_sideways_ang": 0.0, "neighbours_ang": "1 Ga at 1.894, 3 In at 2.237", "bader_charge_e": -1.32, "moment_muB": 0.0}], "structure": {"cell_ang": [[3.314, 0.0, 0.0], [1.657, 2.87, 0.0], [0.0, 0.0, 27.7]], "atoms_ang": ["O -3.314 -1.913 5.856", "Ga 0.000 0.000 6.247", "O 0.000 0.000 8.142", "In 1.657 0.957 9.301", "O -1.657 -0.957 10.297", "Zn -1.657 -0.957 12.324", "O 1.657 0.957 12.890", "O -1.657 -0.957 14.847", "Ga 1.657 0.957 14.862", "O 1.657 0.957 16.779", "In 3.314 1.913 17.909", "O 0.000 0.000 18.904", "Zn 0.000 0.000 20.949", "O 3.314 1.913 21.265"]}}, "slab_in_the_wider_cell_r2SCAN": {"cell": "6.63 × 6.63 Å at 60°", "sort": "a stepped cut, which shares the atoms otherwise between the sides", "ionisation_energy_of_the_highest_filled_level_which_may_be_a_surface_state_eV": {"upper_face": 4.33, "lower_face": 5.08}, "outermost_atoms_of_the_upper_face": [{"element": "Zn", "depth_ang": 0.0, "neighbours_ang": "3 O at 1.950", "bader_charge_e": 1.24}, {"element": "O", "depth_ang": 0.82, "neighbours_ang": "1 Zn at 1.950, 1 In at 2.245, 2 In at 2.260", "bader_charge_e": -1.27}, {"element": "O", "depth_ang": 1.08, "neighbours_ang": "3 In at 2.110", "bader_charge_e": -1.25}, {"element": "In", "depth_ang": 1.72, "neighbours_ang": "3 O at 2.212, 3 O at 2.244", "bader_charge_e": 1.97}, {"element": "In", "depth_ang": 2.08, "neighbours_ang": "1 O at 2.110, 2 O at 2.176, 1 O at 2.197, 2 O at 2.260", "bader_charge_e": 1.92}], "outermost_atoms_of_the_lower_face": [{"element": "Zn", "depth_ang": 0.0, "neighbours_ang": "2 O at 1.898, 1 O at 1.928, 1 O at 2.249", "bader_charge_e": 1.26}, {"element": "O", "depth_ang": 0.11, "neighbours_ang": "3 Zn at 1.928, 1 Ga at 2.262", "bader_charge_e": -1.27}, {"element": "O", "depth_ang": 0.3, "neighbours_ang": "2 Zn at 1.898, 1 Ga at 1.914", "bader_charge_e": -1.24}, {"element": "Ga", "depth_ang": 2.22, "neighbours_ang": "1 O at 1.882, 1 O at 1.914, 2 O at 1.959, 1 O at 1.987", "bader_charge_e": 1.95}, {"element": "O", "depth_ang": 2.25, "neighbours_ang": "1 Ga at 1.864, 2 Ga at 1.959, 1 Zn at 2.249", "bader_charge_e": -1.33}], "structure": {"cell_ang": [[6.628, 0.0, 0.0], [3.314, 5.74, 0.0], [0.0, 0.0, 29.7]], "atoms_ang": ["Zn -3.305 -1.908 6.526", "Zn -1.657 0.946 6.526", "Zn -0.010 -1.908 6.526", "Zn 3.314 1.913 14.847", "O -0.061 -0.035 6.831", "O 1.657 2.940 6.831", "O 3.375 -0.035 6.831", "O 4.971 2.870 6.634", "O -3.360 -1.940 8.774", "O -1.657 1.010 8.775", "O 0.046 -1.940 8.774", "O 1.657 0.957 8.882", "Ga 0.032 0.019 8.742", "Ga 1.657 2.834 8.742", "Ga 3.282 0.019 8.742", "Ga 4.971 2.870 8.896", "O -0.023 -0.013 10.728", "O 1.657 2.897 10.728", "O 3.336 -0.013 10.728", "O 4.971 2.870 10.803", "In 1.657 0.957 11.756", "In 3.307 3.831 11.821", "In 4.971 0.948 11.818", "In 6.635 3.831 11.821", "O -1.657 -0.957 12.874", "O 0.000 1.913 12.874", "O 1.657 -0.957 12.874", "O 3.314 1.913 12.874", "Zn -1.657 -0.957 14.847", "Zn 0.000 1.913 14.847", "Zn 1.657 -0.957 14.847", "Zn 4.971 0.956 22.368", "O 1.657 0.957 15.412", "O 3.314 3.827 15.412", "O 4.971 0.957 15.412", "O 6.628 3.827 15.412", "O -1.657 -0.973 17.415", "O 0.014 1.922 17.415", "O 1.657 -0.957 17.266", "O 3.300 1.922 17.415", "Ga 1.657 0.932 17.373", "Ga 3.335 3.839 17.374", "Ga 4.971 0.957 17.371", "Ga 6.607 3.839 17.374", "O 1.657 0.823 19.338", "O 3.429 3.893 19.339", "O 4.971 0.955 19.310", "O 6.513 3.893 19.339", "In 3.266 1.940 20.285", "In 4.971 4.783 20.651", "In 6.676 1.940 20.285", "In 8.285 4.728 20.286", "O -0.126 0.072 21.545", "O 1.657 2.868 21.284", "O 3.440 0.072 21.545", "O 4.971 2.724 21.545"]}}, "notes_on_the_results": {"doubts": ["HSE06 gave no result. The electrons didn't converge.", "One of the structures that were tried didn't converge, or ran out of time, so a lower one may have been missed.", "The narrow slab's relaxation reaches its held middle, whose bonds changed by up to 1.9% and whose forces reach 1.2 eV/Å. So a thicker slab may give a lower work.", "The narrow slab relaxed without the dipole correction, though its faces' levels differ by 4.0 eV. With it its ions would move a little, and those levels with them.", "The cut's two faces differ, and charge or a field can pass between them through so thin a slab. The work may then depend on its thickness. The rigid cut has no gap, as is usual for a polar cut, whose work may be much lower with a stepped cut in a larger cell than was searched.", "r²SCAN+rVV10 gave no result in the wider cell. The electrons didn't converge.", "HSE06 gave no result in the wider cell. Our computing time ended before its runs did."]}, "run_times": ["r²SCAN relaxation of the crystal, in VASP (7 atoms): 2,596 s on 16 vCPUs (Intel Xeon).", "a search of cuts and their faces on the learned potential PET-MAD (14 atoms): 311 s on 16 vCPUs (Intel Xeon).", "r²SCAN relaxation of a slab, in VASP, 7 runs (14 to 28 atoms): 471 to 3,096 s each on 16 vCPUs (AMD EPYC, Intel Xeon).", "a relaxation, in VASP, with no result, 2 runs: 4,510 to 7,145 s each on 16 vCPUs (Intel Xeon).", "r²SCAN single point of a slab, in VASP, 5 runs (14 atoms): 306 to 4,345 s each on 16 vCPUs (AMD EPYC).", "r²SCAN single point of the closed cell, in VASP, 2 runs (14 atoms): 82 to 165 s each on 16 vCPUs (AMD EPYC).", "r²SCAN single point of a partly opened cut, in VASP, 11 runs (14 atoms): 220 to 3,229 s each on 16 vCPUs (AMD EPYC, Intel Xeon).", "PBEsol relaxation of the crystal, in VASP (7 atoms): 650 s on 16 vCPUs (Intel Xeon).", "PBEsol single point of the closed cell, in VASP (14 atoms): 56 s on 16 vCPUs (AMD EPYC).", "PBEsol single point of a slab, in VASP, 4 runs (14 atoms): 235 to 412 s each on 16 vCPUs (AMD EPYC, Intel Xeon).", "PBEsol single point of a partly opened cut, in VASP (14 atoms): 75 s on 16 vCPUs (AMD EPYC).", "r²SCAN+rVV10 single point of the closed cell, in VASP (14 atoms): 299 s on 16 vCPUs (Intel Xeon).", "r²SCAN+rVV10 single point of a slab, in VASP, 2 runs (14 atoms): 932 to 4,480 s each on 16 vCPUs (AMD EPYC).", "r²SCAN+rVV10 single point of a partly opened cut, in VASP (14 atoms): 342 s on 16 vCPUs (AMD EPYC).", "HSE06 single point of the closed cell, in VASP (14 atoms): 3,036 s on 32 vCPUs (AMD EPYC).", "HSE06 single point of a slab, in VASP, 2 runs (14 to 56 atoms): 6,657 to 29,180 s each on 32 vCPUs (AMD EPYC, Intel Xeon).", "a single point, in VASP, with no result: 3,971 s on 16 vCPUs (AMD EPYC).", "a search of faces in a wider cell on the learned potential PET-MAD, 4 runs (28 to 56 atoms): 921 to 10,806 s each on 16 vCPUs (AMD EPYC, Intel Xeon).", "r²SCAN relaxation of a slab, in VASP, 4 runs (56 atoms): 2,803 to 5,307 s each on 32 vCPUs (AMD EPYC).", "r²SCAN trial of moments, in VASP (56 atoms): 3,102 s on 32 vCPUs (AMD EPYC).", "r²SCAN relaxation of a slab, from a shake, in VASP (56 atoms): 6,351 s on 32 vCPUs (AMD EPYC).", "r²SCAN single point of a slab, in VASP, 3 runs (56 atoms): 2,149 to 4,436 s each on 32 vCPUs (AMD EPYC, Intel Xeon).", "a single point, in VASP, with no result, 2 runs: 29,141 to 32,320 s each on 32 vCPUs (AMD EPYC).", "PBEsol single point of a slab, in VASP, 2 runs (56 atoms): 2,667 to 3,427 s each on 32 vCPUs (AMD EPYC, Intel Xeon).", "r²SCAN+rVV10 single point of a slab, in VASP (56 atoms): 2,997 s on 32 vCPUs (AMD EPYC).", "a single point, in VASP, with no result as it passed its time limit: 36,004 s on 32 vCPUs (AMD EPYC).", "r²SCAN phonons and stiffness of the unstrained crystal, in VASP (28 atoms): 26,371 s on 32 vCPUs (AMD EPYC)."]}